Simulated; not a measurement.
{"material": "amorphous Al₅₈Si₄₂ oxide", "family": "silicate, aluminate and oxynitride glasses", "design": {"Al": 58, "Mg": 0, "Sr": 0, "La": 0, "Y": 0, "Sc": 0, "Ta": 0, "Ti": 0, "nitrogen": 0}, "nominal_atomic_percent": {"Al": 21.4, "Si": 15.5, "O": 63.1}, "method": "One small cell of this glass, which a learned potential quenched from the melt. r²SCAN in the DFT code relaxed the atoms without spin, in a cell whose volume the potential had set, and HSE06 was run on the result. A gap lies between a cell's highest filled and lowest empty levels at Γ, so tail and defect states count. The formation energy is from the elements' crystals and O₂ and N₂ molecules, with no correction. The quench is many orders of magnitude faster than any real melt's, and the glass has no hydrogen or pores, so a deposited film may be denser or lighter. This composition may crystallise or unmix when it is really melted.", "check_against_measurements": "None of these values has been checked against measurements.", "atoms_in_the_cell": {"Al": 18, "O": 53, "Si": 13}, "shows_crystalline_order": false, "formation_energy_ev_per_atom": -3.013, "r2scan_gap_ev": 4.521, "hse06_gap_ev": 5.635, "relaxation": {"converged": true, "steps": 6, "energy_change_ev": -0.074, "largest_force_left_ev_per_angstrom": 0.018}, "structure_from_the_learned_potential": {"cubic_cell_side_angstrom": 10.306, "positions_angstrom": {"Al": [[0.632, 6.074, 9.63], [5.109, 0.135, 3.944], [2.071, 3.316, 5.432], [7.812, 0.35, 3.467], [9.958, 9.002, 8.457], [10.013, 4.228, 7.061], [9.895, 2.204, 1.921], [2.382, 1.047, 7.54], [9.271, 4.009, 4.316], [4.246, 5.997, 3.438], [3.596, 4.75, 0.895], [1.821, 0.95, 4.168], [9.734, 5.635, 2.189], [2.982, 8.944, 5.064], [7.17, 0.957, 0.404], [7.543, 2.936, 8.354], [1.583, 3.517, 9.641], [5.763, 7.499, 5.024]], "O": [[3.223, 3.009, 0.168], [2.175, 8.549, 1.476], [3.339, 0.058, 4.007], [5.682, 7.074, 3.244], [2.829, 2.824, 3.919], [0.157, 2.613, 0.227], [0.378, 3.812, 5.419], [1.039, 7.698, 8.659], [0.662, 6.697, 2.774], [3.826, 1.437, 8.413], [8.754, 5.704, 3.828], [7.333, 7.579, 1.253], [0.623, 1.405, 3.026], [3.4, 0.35, 0.443], [3.424, 8.359, 9.407], [6.689, 2.367, 6.984], [7.352, 7.322, 5.529], [4.478, 4.335, 2.67], [3.091, 7.116, 6.974], [6.451, 9.539, 2.932], [9.013, 9.771, 4.263], [9.299, 2.814, 7.845], [4.998, 5.289, 0.09], [2.909, 7.504, 3.955], [8.849, 5.285, 6.325], [2.031, 5.127, 0.029], [0.635, 4.768, 8.418], [9.713, 5.943, 0.511], [2.481, 9.548, 7.197], [2.875, 4.512, 6.34], [3.17, 6.16, 2.019], [8.829, 7.999, 9.232], [4.688, 6.049, 5.227], [4.952, 5.441, 7.768], [9.794, 9.543, 6.834], [1.998, 1.622, 5.917], [4.761, 8.522, 1.303], [5.656, 1.765, 0.067], [4.84, 8.952, 5.195], [10.204, 0.201, 9.265], [9.979, 7.496, 5.312], [6.6, 0.857, 4.754], [5.314, 3.175, 4.887], [8.24, 1.23, 1.943], [9.735, 3.852, 2.594], [5.008, 1.599, 2.852], [7.069, 4.471, 8.932], [8.006, 2.921, 4.688], [1.282, 2.129, 8.482], [6.977, 9.63, 10.159], [8.217, 1.81, 9.586], [6.408, 7.103, 9.146], [1.247, 9.539, 4.823]], "Si": [[10.03, 9.134, 5.31], [4.43, 2.923, 3.519], [2.091, 7.303, 2.523], [6.664, 2.389, 5.399], [6.104, 8.167, 2.088], [3.88, 5.695, 6.637], [2.536, 8.171, 8.089], [3.442, 9.062, 0.572], [4.102, 1.644, 9.992], [7.416, 8.087, 9.959], [8.705, 6.521, 5.288], [9.929, 1.785, 9.119], [5.898, 5.547, 9.108]]}}, "structure_relaxed_by_dft": {"cubic_cell_side_angstrom": 10.306, "positions_angstrom": {"Al": [[0.609, 6.074, 9.628], [5.101, 0.15, 3.93], [2.085, 3.303, 5.442], [7.818, 0.353, 3.477], [9.948, 9.018, 8.452], [10.008, 4.225, 7.063], [9.886, 2.211, 1.918], [2.365, 1.039, 7.549], [9.278, 4.008, 4.327], [4.255, 6.014, 3.423], [3.592, 4.762, 0.872], [1.802, 0.928, 4.155], [9.718, 5.635, 2.175], [2.985, 8.947, 5.042], [7.162, 0.968, 0.411], [7.527, 2.93, 8.373], [1.576, 3.519, 9.641], [5.776, 7.517, 5.029]], "O": [[3.221, 3.007, 0.157], [2.17, 8.55, 1.481], [3.333, 0.062, 3.998], [5.696, 7.085, 3.249], [2.846, 2.844, 3.926], [0.144, 2.622, 0.22], [0.396, 3.814, 5.43], [1.029, 7.713, 8.675], [0.676, 6.678, 2.744], [3.815, 1.406, 8.423], [8.747, 5.7, 3.821], [7.335, 7.563, 1.25], [0.597, 1.413, 3.042], [3.43, 0.358, 0.482], [3.42, 8.373, 9.418], [6.676, 2.373, 6.993], [7.364, 7.334, 5.539], [4.497, 4.345, 2.68], [3.073, 7.08, 7.027], [6.438, 9.548, 2.928], [8.997, 9.73, 4.256], [9.283, 2.809, 7.836], [5.0, 5.293, 0.074], [2.911, 7.5, 3.946], [8.825, 5.252, 6.298], [2.016, 5.129, 0.033], [0.637, 4.788, 8.404], [9.689, 5.904, 0.496], [2.474, 9.531, 7.192], [2.908, 4.486, 6.362], [3.19, 6.175, 2.002], [8.817, 8.019, 9.231], [4.678, 6.07, 5.229], [4.992, 5.438, 7.753], [9.793, 9.541, 6.821], [1.997, 1.6, 5.91], [4.756, 8.497, 1.307], [5.663, 1.805, 0.044], [4.832, 8.956, 5.202], [10.23, 0.215, 9.244], [9.987, 7.47, 5.323], [6.589, 0.862, 4.752], [5.342, 3.177, 4.887], [8.232, 1.24, 1.95], [9.749, 3.857, 2.601], [4.988, 1.612, 2.847], [7.101, 4.485, 8.949], [8.039, 2.89, 4.696], [1.277, 2.158, 8.464], [6.951, 9.632, 10.198], [8.218, 1.788, 9.58], [6.411, 7.118, 9.146], [1.238, 9.517, 4.804]], "Si": [[10.027, 9.106, 5.304], [4.445, 2.94, 3.53], [2.096, 7.293, 2.517], [6.683, 2.388, 5.413], [6.11, 8.175, 2.083], [3.894, 5.691, 6.649], [2.526, 8.174, 8.101], [3.437, 9.068, 0.584], [4.107, 1.644, 9.992], [7.412, 8.1, 9.964], [8.7, 6.506, 5.282], [9.925, 1.797, 9.108], [5.919, 5.559, 9.107]]}}, "run_times": ["a learned potential's quench at 7 K/ps in LAMMPS, 4 melts to a run, 4 runs (401 atoms): 2,951 to 3,167 s each on 4 vCPUs (Intel Xeon).", "a learned potential's quench of 6 small cells in LAMMPS (84 atoms): 207 s on 4 vCPUs (AMD EPYC).", "r²SCAN relaxation, 6 runs (84 atoms): 24 to 88 s each on 16 vCPUs (Intel Xeon).", "r²SCAN single point, 6 runs (84 atoms): 7 to 12 s each on 16 vCPUs (Intel Xeon).", "HSE06 single point, 6 runs (84 atoms): 19 to 33 s each on 16 vCPUs (Intel Xeon)."]}